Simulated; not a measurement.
{"formula": "BaBON", "space_group": "P2_1/c", "property": "elastic stiffness", "method": {"name": "r²SCAN, from the stresses under strains of about 1% with the atoms relaxed, at 0 K", "program": "dft", "known_error": "In our tests of r²SCAN on semiconductors and insulators without moments, the bulk modulus was typically 6% from the measured one (167 crystals), and the shear modulus 4%, mostly too high (57)."}, "notes": ["The constants are the independent ones, in Voigt's notation, with x along a and y in the plane of a and b.", "The first three moduli are a polycrystal's, as Hill's means of Reuss's and Voigt's bounds, and they give the sound speeds and the Debye temperature. The hydrostatic bulk modulus is a single crystal's, in the limit of zero pressure. The minimum conductivity is Cahill's estimate of what vibrations alone would carry in the same solid fully disordered, at high temperature, and isn't the crystal's.", "An elastically stable crystal can still have unstable vibrations.", "The remaining notes are on the crystal's structure and ground state.", "The gap in r²SCAN is typically 20 to 30% too narrow, by our tests."], "structure": {"cell": {"a": 6.846, "b": 8.213, "c": 14.41, "beta": 117.88}, "sites": [["Ba", "4e", 0.1985, 0.1243, 0.3181], ["Ba", "4e", 0.2596, 0.1343, 0.6051], ["Ba", "4e", 0.2633, 0.6112, 0.6091], ["B", "4e", 0.1783, 0.0238, 0.8866], ["B", "4e", 0.1867, 0.7264, 0.893], ["B", "4e", 0.3392, 0.6279, 0.2927], ["O", "4e", 0.1733, 0.1597, 0.9441], ["O", "4e", 0.1896, 0.5948, 0.9565], ["O", "4e", 0.4747, 0.6291, 0.2422], ["N", "4e", 0.0756, 0.6252, 0.4001], ["N", "4e", 0.2766, 0.0305, 0.816], ["N", "4e", 0.288, 0.7156, 0.8238]], "relaxed_in": "r²SCAN", "starting_structure": "a guess, made by putting other elements into another crystal's structure, and relaxing or resizing it with learned potentials"}, "values": {"bulk_modulus_GPa": 74.5, "shear_modulus_GPa": 32.5, "young_modulus_GPa": 85.1, "poisson_ratio": 0.31, "elastically_stable": true, "elastic_constants_GPa": {"C11": 114, "C12": 54.4, "C13": 56.9, "C22": 171, "C23": 53.6, "C33": 96.8, "C44": 31.7, "C55": 31.3, "C66": 34.5, "C15": -12.1, "C25": -10.1, "C35": -15.1, "C46": -6.1}, "density_g_per_cm3": 4.96, "hydrostatic_bulk_modulus_GPa": 69.9, "bulk_modulus_bounds_GPa": [69.9, 79.1], "shear_modulus_bounds_GPa": [31.0, 34.0], "universal_anisotropy_index": 0.61, "bulk_over_shear_modulus": 2.29, "young_moduli_along_x_y_z_GPa": [76.6, 135, 61.3], "linear_compressibilities_along_x_y_z_per_TPa": [4.65, 2.48, 7.17], "longitudinal_sound_speed_km_per_s": 4.88, "transverse_sound_speed_km_per_s": 2.56, "mean_sound_speed_km_per_s": 2.86, "debye_temperature_K": 346, "minimum_lattice_thermal_conductivity_W_per_m_K": 0.92}, "ground_state": {"method": "r²SCAN", "program": "dft", "energy_above_hull_meV_per_atom": 0, "magnetic_order": "none"}, "run_times": {"this_property": ["r²SCAN relaxation in a fixed cell for the elastic constants, 9 runs (48 atoms, 30 k-points): from 24 s (4 steps) to 57 s (6 steps) on 16 vCPUs (AMD EPYC), summing to 5.5 min."]}}